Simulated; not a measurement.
{"property": "how strain changes a point defect's energies", "host": "4H-SiC", "formula": "SiC", "defect": "N on a site of C paired with N on a site of C", "symbol": "N_C–N_C", "method": "Plane-wave PAW DFT, in a supercell of 400 sites with one k-point at Γ, Gaussian smearing of 0.01 eV and no symmetry, at 0 K and without vibrations, dispersion or spin–orbit coupling. Each charge starts from its own lowest site, structure and spin, which a search of many sites, rebonded shapes and random moves had found in r²SCAN and HSE06, without strain and with an older build. HSE06 relaxed the atoms to 0.005 eV/Å without strain, and to 0.01 at each strain of the series. DD-r²SCAN and r²SCAN each moved the atoms again, without strain. Each method has its own lattice and elastic constants, and its cutoff's middle is 510 eV in HSE06, 570 eV in DD-r²SCAN and 570 eV in r²SCAN. DD-r²SCAN is a dielectric-dependent global hybrid on r²SCAN, whose 15.1% of exact exchange is the inverse of r²SCAN's optical permittivity. G₀W₀ gives only the slope of the host's gap, on r²SCAN's orbitals and lattice and among 6×6×2 k-points. Each relaxed cell was searched for lower electronic states, with an open shell's net spin held. A strained one starts from the unstrained structure and magnetic order, so another form may come lower under strain. Dipoles come from the stress less the perfect supercell's, averaged over the defect's own symmetry. Charged formation energies have Kumagai and Oba's correction, with r²SCAN's static permittivity and its slope in the strain. Their dipoles take the band edge's own slope, in place of the program's estimated offset.", "known_error": "Against measurements, and as a share of their mean size, HSE06 missed the volumes of 12 dopants in Si, Ge, GaAs and diamond by 20% on average, the pressure shifts of 16 levels in Si, Ge, GaAs and InP by 19%, and the traceless dipoles of 6 defects in Si and diamond by 26%, with every clear sign right. Most of those levels' shifts are largely the band's own. No other host was checked, and so no oxide or nitride.", "definitions": "Strain and stress are positive in tension. The conventional cell's a lies along x and its b in the plane of x and y, and tensors are listed as xx, yy, zz, yz, xz and xy. The elastic dipole is minus the formation energy's slope in the strain, with the atoms' chemical potentials fixed. The relaxation volume is that energy's slope in the pressure, where 1 Å³ is 6.24 meV/GPa. It's the crystal's change of volume at a fixed number of sites. An atom's listed neighbours are only its nearest, and may leave out bonds that are over about a tenth longer. A charged defect's values depend on where its electrons go, and have the Fermi level tied to the valence band's top unless they name the conduction band. Where a strain splits either edge, dipoles and slopes take its mean, while the series takes the highest valence state and the lowest conduction one. Under biaxial strain the crystal is a film on the named plane with a free face, and under uniaxial stress a bar along the named direction with free sides, both by linear elasticity. Slopes are for the printed orientation under each equivalent plane or direction. The series takes at each sign the one that lowers the energy most, as if the defect could turn. Each charge is oriented and turned by itself, so the difference of two charges' printed slopes needn't be a level's. The values hold only for the printed form and its copies under the host's symmetry. Any form on an unlike site or along an unlike bond (basal instead of along c, or the reverse) wasn't strained, though it can lie close in energy and have slopes of the other sign.", "notes": ["At the charge +2: In the search this pair lay above its separated parts at every Fermi level, so it isn't bound, and would last only while they can't move.", "At the charge +1: In the search this pair lay above its separated parts at every Fermi level, so it isn't bound, and would last only while they can't move.", "At a biaxial strain of +2% in HSE06, the charge 0 may have changed its form, as an atom moved 0.35 Å.", "At a uniaxial strain of +1% in HSE06, the charge 0 may have changed its form, as an atom moved 0.20 Å and its energy is 24 meV higher than the stresses account for."], "host_crystal": {"space_group": "P6_3mc", "a_b_c_Å": {"HSE06": [3.073, 3.073, 10.056], "DD-r²SCAN": [3.069, 3.069, 10.048], "r²SCAN": [3.078, 3.078, 10.077]}, "volume_per_atom_Å3": {"HSE06": 10.28, "DD-r²SCAN": 10.25, "r²SCAN": 10.33}, "bulk_modulus_GPa": {"HSE06": 232, "DD-r²SCAN": 235, "r²SCAN": 227}, "elastic_constants_in_HSE06_GPa": {"C11": 528, "C12": 115, "C13": 57, "C33": 577, "C44": 171, "C66": 207}, "band_gap_eV": {"HSE06": 3.15, "DD-r²SCAN": 3.51, "r²SCAN": 2.61}, "gap_under_pressure_meV_per_GPa": {"HSE06": 2.3, "DD-r²SCAN": 3.0, "r²SCAN": 2.3, "G₀W₀": 4.4}, "dipole_to_add_per_unit_charge_for_the_conduction_band_in_HSE06_eV": [-2.6, -2.6, 6.8, 0.0, 0.0, 0.0]}, "states": [{"charge": 2, "net_spin_μB": 0, "structure_in_HSE06": {"point_group_within_0.1_Å": "m", "in_words": "One N has 4 Si at 1.87 to 1.94 Å, and lies on a site of C, which in the perfect crystal has 4 neighbours at a mean 1.88 Å. A second has the same distances.", "nearest_atoms_Å": ["N -0.76 -1.31 0.00", "N 0.75 1.31 0.00", "Si 0.78 -0.45 0.63", "Si -2.33 -0.44 0.64", "Si -0.78 2.23 0.64", "Si -0.77 -1.33 -1.92", "Si 0.77 1.34 -1.92", "Si -0.76 -3.14 0.63", "Si 2.33 2.23 0.63"]}, "Bader_charges_and_volumes_in_HSE06": "N -2.37 e and 14.6 Å³; N -2.37 e and 14.6 Å³; the perfect host's C -2.87 e and 16.3 Å³; the perfect host's Si +2.87 e and 4.3 Å³", "elastic_dipole_eV": {"HSE06": [-4.5, -4.1, -14.2, 0.0, -0.1, 0.3], "DD-r²SCAN": [-4.7, -4.4, -14.4, 0.0, -0.1, 0.3], "r²SCAN": [-3.9, -3.6, -13.7, 0.0, -0.1, 0.3]}, "relaxation_volume_Å3": {"HSE06": -5.3, "DD-r²SCAN": -5.4, "r²SCAN": -5.0}, "relaxation_volume_with_the_Fermi_level_at_the_conduction_band_Å3": {"HSE06": -4.6, "DD-r²SCAN": -4.4, "r²SCAN": -4.3}, "slopes_of_the_formation_energy": {"meV_per_%_of_biaxial_strain": {"(0 0 1)": {"HSE06": 58, "DD-r²SCAN": 64, "r²SCAN": 51}}, "meV_per_%_of_strain_under_uniaxial_stress": {"[1 0 0], [0 1 0]": {"HSE06": 25, "DD-r²SCAN": 28, "r²SCAN": 22}, "[1 1 0]": {"HSE06": 19, "DD-r²SCAN": 22, "r²SCAN": 17}}}}, {"charge": 1, "net_spin_μB": 1, "structure_in_HSE06": {"point_group_within_0.04_Å": "m", "in_words": "One N has 4 Si at 1.89 to 1.93 Å, and lies on a site of C, which in the perfect crystal has 4 neighbours at a mean 1.88 Å. A second has the same distances.", "nearest_atoms_Å": ["N -0.75 -1.30 0.00", "N 0.75 1.30 0.00", "Si 0.81 -0.47 0.65", "Si -2.33 -0.43 0.64", "Si -0.79 2.23 0.64", "Si -0.77 -1.33 -1.91", "Si 0.77 1.33 -1.90", "Si -0.74 -3.13 0.64", "Si 2.34 2.21 0.64"]}, "Bader_charges_and_volumes_in_HSE06": "N -2.38 e and 14.6 Å³; N -2.38 e and 14.6 Å³", "elastic_dipole_eV": {"HSE06": [-2.1, -5.5, -12.4, -0.4, 0.8, -2.9], "DD-r²SCAN": [-2.4, -5.6, -12.2, -0.5, 0.8, -2.8], "r²SCAN": [-1.3, -4.7, -12.1, -0.4, 0.7, -2.9]}, "relaxation_volume_Å3": {"HSE06": -4.6, "DD-r²SCAN": -4.6, "r²SCAN": -4.3}, "relaxation_volume_with_the_Fermi_level_at_the_conduction_band_Å3": {"HSE06": -4.2, "DD-r²SCAN": -4.1, "r²SCAN": -3.9}, "slopes_of_the_formation_energy": {"meV_per_%_of_biaxial_strain": {"(0 0 1)": {"HSE06": 51, "DD-r²SCAN": 58, "r²SCAN": 39}}, "meV_per_%_of_strain_under_uniaxial_stress": {"[1 0 0], [0 1 0]": {"HSE06": 0, "DD-r²SCAN": 3, "r²SCAN": -5}, "[1 1 0]": {"HSE06": 60, "DD-r²SCAN": 63, "r²SCAN": 56}}}}, {"charge": 0, "net_spin_μB": 0, "structure_in_HSE06": {"point_group_within_0.1_Å": "m", "in_words": "One N has 3 Si at 1.79 to 1.80 Å, and lies 0.20 Å from a site of C, which in the perfect crystal has 4 neighbours at a mean 1.88 Å. One N has 3 Si at 1.81 to 1.85 Å and 1 Si at 2.02 Å, and lies 0.17 Å from a site of C, which in the perfect crystal has 4 neighbours at a mean 1.88 Å. The host's other largest moves are Si by 0.67 Å.", "nearest_atoms_Å": ["N 0.00 -0.91 -1.33", "N 0.00 0.91 1.33", "Si -1.51 -1.62 -0.68", "Si 1.51 -1.62 -0.68", "Si 0.00 -0.75 -3.12", "Si -1.54 0.13 1.88", "Si 1.54 0.13 1.88", "Si 0.00 1.66 -0.37", "Si 0.00 2.90 1.70"]}, "Bader_charges_and_volumes_in_HSE06": "N -2.35 e and 15.1 Å³; N -2.40 e and 14.3 Å³", "elastic_dipole_eV": {"HSE06": [-3.8, 8.6, -7.9, 2.3, 0.0, 0.0], "DD-r²SCAN": [-4.0, 8.7, -7.9, 2.6, 0.0, 0.0], "r²SCAN": [-3.9, 8.5, -7.6, 2.4, 0.0, 0.0]}, "relaxation_volume_Å3": {"HSE06": -0.7, "DD-r²SCAN": -0.8, "r²SCAN": -0.7}, "slopes_of_the_formation_energy": {"meV_per_%_of_biaxial_strain": {"(0 0 1)": {"HSE06": -64, "DD-r²SCAN": -62, "r²SCAN": -60}}, "meV_per_%_of_strain_under_uniaxial_stress": {"[1 0 0]": {"HSE06": 49, "DD-r²SCAN": 52, "r²SCAN": 50}, "[1 1 0], [0 1 0]": {"HSE06": -62, "DD-r²SCAN": -63, "r²SCAN": -61}}}}], "levels": [{"transition": "(+2/+1)", "notes": ["In HSE06 the two levels of the charge +1 are in reverse order, so it's only metastable if the defect can move between those centres."], "above_the_valence_band_eV": {"HSE06": 2.8, "DD-r²SCAN": 3.03, "r²SCAN": 2.34}, "growth_of_its_distance_from_the_valence_band_meV_per_GPa": {"HSE06": 4, "DD-r²SCAN": 5, "r²SCAN": 5}, "growth_of_its_distance_from_the_conduction_band_meV_per_GPa": {"HSE06": -2, "DD-r²SCAN": -2, "r²SCAN": -2}}, {"transition": "(+1/0)", "notes": ["These charges' lowest forms are different centres, on unlike sites, along unlike axes or with their parts exchanged. So this level and its shifts hold only if the defect can move from one to the other.", "In HSE06 the two levels of the charge +1 are in reverse order, so it's only metastable if the defect can move between those centres."], "above_the_valence_band_eV": {"HSE06": 2.76, "DD-r²SCAN": 2.79, "r²SCAN": 2.3}, "growth_of_its_distance_from_the_valence_band_meV_per_GPa": {"HSE06": 24, "DD-r²SCAN": 24, "r²SCAN": 22}, "growth_of_its_distance_from_the_conduction_band_meV_per_GPa": {"HSE06": -22, "DD-r²SCAN": -21, "r²SCAN": -20}}], "agreement_of_the_methods": "Each of the defect's volumes and slopes has 3 methods. Of the 16 that aren't close to zero, they agree on every sign, and their range is a median 8% of the largest size. They agree on the order of the charges' volumes.", "series_in_HSE06": {"hydrostatic_pressure": {"volume_change_%": [-1.5, 0.0, 1.5], "pressure_GPa": [3.6, 0.0, -3.38], "band_gap_eV": [3.153, 3.146, 3.138], "charge_+2": {"change_in_formation_energy_meV": [-115, 0, 112], "the_same_at_the_conduction_band_meV": [-101, 0, 96], "mean_distance_from_N_to_its_4_nearest_Si_Å": [1.896, 1.907, 1.917]}, "charge_+1": {"change_in_formation_energy_meV": [-101, 0, 99], "the_same_at_the_conduction_band_meV": [-94, 0, 91], "mean_distance_from_N_to_its_4_nearest_Si_Å": [1.898, 1.908, 1.919]}, "charge_0": {"change_in_formation_energy_meV": [-20, 0, 12], "mean_distance_from_N_to_its_3_nearest_Si_Å": [1.791, 1.794, 1.798], "mean_distance_from_N_to_its_4_nearest_Si_Å": [1.865, 1.876, 1.887]}, "(+2/+1)_above_the_valence_band_eV": [2.81, 2.796, 2.782], "(+1/0)_between_different_centres_above_the_valence_band_eV": [2.84, 2.758, 2.672], "notes": ["At 0 and +1.5%, the two levels of the charge +1 are in reverse order, so these forms give it no stable range there, though another of its centres might."]}, "biaxial_strain_on_(0 0 1)": {"strain_%": [-2.0, -1.0, 0.0, 1.0, 2.0], "stress_GPa": [-13.7, -6.58, 0.0, 6.06, 11.62], "volume_change_per_unit_strain": 1.8, "band_gap_eV": [2.986, 3.073, 3.146, 3.145, 3.042], "rise_of_the_valence_top_beyond_its_mean_slope_meV": [13, 3, 0, 64, 161], "charge_+2": {"change_in_formation_energy_meV": [-103, -55, 0, 178, 416], "the_same_at_the_conduction_band_meV": [-423, -201, 0, 176, 208], "mean_distance_from_N_to_its_4_nearest_Si_Å": [1.883, 1.895, 1.907, 1.919, 1.932]}, "charge_+1": {"change_in_formation_energy_meV": [-142, -61, 0, 102, 217], "the_same_at_the_conduction_band_meV": [-302, -134, 0, 101, 113], "mean_distance_from_N_to_its_4_nearest_Si_Å": [1.884, 1.896, 1.908, 1.921, 1.933]}, "charge_0": {"change_in_formation_energy_meV": [30, 38, 0, -138, -396], "mean_distance_from_N_to_its_3_nearest_Si_Å": [1.794, 1.793, 1.794, 1.792, 1.794], "mean_distance_from_N_to_its_4_nearest_Si_Å": [1.845, 1.859, 1.876, 1.945, 1.975]}, "(+2/+1)_above_the_valence_band_eV": [2.757, 2.79, 2.796, 2.72, 2.597], "(+1/0)_between_different_centres_above_the_valence_band_eV": [2.929, 2.857, 2.758, 2.518, 2.146], "notes": ["At 0, +1% and +2%, the two levels of the charge +1 are in reverse order, so these forms give it no stable range there, though another of its centres might."]}, "uniaxial_stress_along_[1 0 0]_unless_another_is_named": {"strain_%": [-1.0, 0.0, 1.0], "stress_GPa": [-5.12, 0.0, 4.87], "volume_change_per_unit_strain": 0.71, "band_gap_eV": [3.04, 3.146, 3.069], "rise_of_the_valence_top_beyond_its_mean_slope_meV": [55, 0, 50], "charge_+2": {"direction": ["[1 0 0]", null, "[1 1 0]"], "change_in_formation_energy_meV": [82, 0, 116], "the_same_at_the_conduction_band_meV": [-130, 0, -38], "mean_distance_from_N_to_its_4_nearest_Si_Å": [1.902, 1.907, 1.911]}, "charge_+1": {"direction": ["[1 1 0]", null, "[1 0 0]"], "change_in_formation_energy_meV": [-8, 0, 28], "the_same_at_the_conduction_band_meV": [-114, 0, -49], "mean_distance_from_N_to_its_4_nearest_Si_Å": [1.904, 1.908, 1.913]}, "charge_0": {"direction": ["[1 0 0]", null, "[1 1 0]"], "change_in_formation_energy_meV": [-52, 0, -81], "mean_distance_from_N_to_its_3_nearest_Si_Å": [1.79, 1.794, 1.79], "mean_distance_from_N_to_its_4_nearest_Si_Å": [1.872, 1.876, 1.919]}, "(+2/+1)_above_the_valence_band_eV": [2.706, 2.796, 2.708], "(+1/0)_between_different_centres_above_the_valence_band_eV": [2.713, 2.758, 2.649], "notes": ["At 0 and +1%, the two levels of the charge +1 are in reverse order, so these forms give it no stable range there, though another of its centres might."]}}, "run_times": ["HSE06 relaxation and search for lower states of the perfect supercell, in the DFT code (400 atoms): 40 s on one H200.", "HSE06 relaxation and search for lower states, in the DFT code, 3 runs (400 atoms): 42 to 55 s each on one H100.", "HSE06 relaxations and searches for lower states under strain of the perfect supercell, in the DFT code, 2 runs (400 atoms): 72 to 78 s each on one H200.", "HSE06 relaxations and searches for lower states under strain of the perfect supercell, in the DFT code, 2 runs (400 atoms): 73 to 140 s each on one H100.", "HSE06 relaxations and searches for lower states under strain, in the DFT code, 3 runs (400 atoms): 265 to 300 s each on one H100.", "DD-r²SCAN relaxation and search for lower states of the perfect supercell, in the DFT code (400 atoms): 55 s on one H200.", "DD-r²SCAN relaxation and search for lower states, in the DFT code, 3 runs (400 atoms): 58 to 75 s each on one H100.", "r²SCAN relaxation and search for lower states of the perfect supercell, in the DFT code (400 atoms): 135 s on 16 vCPUs (AMD EPYC).", "r²SCAN relaxation and search for lower states, in the DFT code, 3 runs (400 atoms): 170 to 771 s each on 16 vCPUs (AMD EPYC, AMD EPYC 9755, Intel Xeon)."]}